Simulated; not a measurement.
{"series": "Selective deposition: Ru(tmm)(CO)₃ [tricarbonyl(trimethylenemethane)ruthenium] on a layer of IiPr [1,3-diisopropylimidazol-2-ylidene] on each surface", "what_changes": "the surface", "about": "These values are gathered from the members' own records, and the series may have further members that aren't given here. A pair of members is compared in the methods that have both. The methods disagree on it if two put it in opposite orders, each by more than any stated margin, and it's otherwise too close to tell if one is within that margin. Signs are counted likewise. A percentage is null where the mean size is within the margin. Agreement between methods doesn't show that they're right.", "quantities": [{"quantity": "the whole precursor's adsorption energy on the full layer, in eV", "methods_and_checks": ["Plane-wave PAW DFT on slabs in the DFT code. Learned potentials proposed the structures, r²SCAN+rVV10 converged them, and any other method is a single point on those. Energies have no zero-point terms. Each member has the fastest of its searched reactions, by transition-state theory at 250 °C and 10 Pa, so the sort can change along the series. A product can fall back until its by-product leaves, or until a further step uses it up, which is assumed to take a second. An H atom that splits off an arriving molecule on a metal is assumed not to return. The layer is one packing in a small periodic cell, on an ideal slab, and a missing molecule repeats in every cell. A real layer has a range of gaps, and boundaries and dirt, and can spread aside to make room. A co-reactant can also change it, as by hydrolysing a silane's remaining ligands. So these numbers don't say whether a real film grows. No barrier in a layer has been checked against a measurement. Forty cases on layers were searched again, from another seed and with twice the effort. In r²SCAN+rVV10, 76 bound states moved by 0.06 eV on average (5% of the binding), and three were lower by 0.2 to 0.9 eV. 126 reactions' tops moved by 0.15 eV (13% of their mean distance from the gas's level): 12 were lower by 0.2 to 1.3 eV, and 14 higher by 0.2 to 1.0. So the fastest rate at 250 °C moved over a hundredfold on 17 of 75 faces. Both searches share their potentials and their rules for sites, and can miss the same path. These are calculated steps on ideal slabs, and no forecast of whether or where a film grows, even where the methods agree. A rule that we built on such steps called 22 of 50 published cases of selective deposition rightly (44%), where always saying “no selectivity” gets 25."], "members": [{"member": "amorphous SiO₂ with 4.1 OH per nm²", "r²SCAN+rVV10": -0.68, "rev-vdW-DF2": -0.6, "optB88-vdW": -0.88, "HSE06-D3(BJ)": -0.7, "ωB97M-V": -0.71}, {"member": "bare Cu(111)", "r²SCAN+rVV10": -0.48, "rev-vdW-DF2": -0.4, "optB88-vdW": -0.64}, {"member": "methylated amorphous SiO₂ (a model of SiOCH), with 2.8 Si–CH₃ and 1.4 OH per nm²", "r²SCAN+rVV10": -0.55, "optB88-vdW": -0.76, "HSE06-D3(BJ)": -0.63, "ωB97M-V": -0.6}]}, {"quantity": "the energy of the fastest reaction's top on the full layer, from the reactants, in eV"}, {"quantity": "the whole precursor's adsorption energy on the layer with one molecule missing, in eV", "methods_and_checks": ["Plane-wave PAW DFT on slabs in the DFT code. Learned potentials proposed the structures, r²SCAN+rVV10 converged them, and any other method is a single point on those. Energies have no zero-point terms. Each member has the fastest of its searched reactions, by transition-state theory at 250 °C and 10 Pa, so the sort can change along the series. A product can fall back until its by-product leaves, or until a further step uses it up, which is assumed to take a second. An H atom that splits off an arriving molecule on a metal is assumed not to return. The layer is one packing in a small periodic cell, on an ideal slab, and a missing molecule repeats in every cell. A real layer has a range of gaps, and boundaries and dirt, and can spread aside to make room. A co-reactant can also change it, as by hydrolysing a silane's remaining ligands. So these numbers don't say whether a real film grows. No barrier in a layer has been checked against a measurement. Forty cases on layers were searched again, from another seed and with twice the effort. In r²SCAN+rVV10, 76 bound states moved by 0.06 eV on average (5% of the binding), and three were lower by 0.2 to 0.9 eV. 126 reactions' tops moved by 0.15 eV (13% of their mean distance from the gas's level): 12 were lower by 0.2 to 1.3 eV, and 14 higher by 0.2 to 1.0. So the fastest rate at 250 °C moved over a hundredfold on 17 of 75 faces. Both searches share their potentials and their rules for sites, and can miss the same path. These are calculated steps on ideal slabs, and no forecast of whether or where a film grows, even where the methods agree. A rule that we built on such steps called 22 of 50 published cases of selective deposition rightly (44%), where always saying “no selectivity” gets 25."], "members": [{"member": "bare Cu(111)", "r²SCAN+rVV10": -1.12, "rev-vdW-DF2": -0.5, "optB88-vdW": -0.56}]}, {"quantity": "the energy of the fastest reaction's top on the layer with one molecule missing, from the reactants, in eV"}]}